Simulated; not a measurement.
{"material": "amorphous As₂₁Ga₁₃Te₆₆", "family": "chalcogenide glasses", "design": {"Ge": 0, "As": 21, "Sb": 0, "Si": 0, "Ga": 13, "chalcogens": {"Te": 100}}, "nominal_atomic_percent": {"As": 21, "Ga": 13, "Te": 66.0}, "method": "One small cell of this glass, which a learned potential quenched from the melt. r²SCAN-D3 in the DFT code relaxed the atoms without spin, in a cell whose volume the potential had set, and HSE06 was run on the result. A gap lies between a cell's highest filled and lowest empty levels at Γ. The gap without tail states leaves about four orbitals per hundred atoms out of each band. The formation energy is from the elements' crystals, with no correction. The quench is many orders of magnitude faster than any real melt's, and the glass has no hydrogen or pores, so a deposited film may be denser or lighter. This composition may crystallise or unmix when it is really melted. In tests r²SCAN-D3 lowered the potential's resting cells by 20 to 75 meV/atom, so the potential's structures are approximate.", "check_against_measurements": "None of these values has been checked against measurements.", "atoms_in_the_cell": {"As": 18, "Ga": 10, "Te": 54}, "shows_crystalline_order": false, "formation_energy_ev_per_atom": -0.016, "r2scan_gap_ev": 0.743, "r2scan_gap_without_tail_states_ev": 1.045, "hse06_gap_ev": 1.033, "hse06_gap_without_tail_states_ev": 1.392, "relaxation": {"converged": true, "steps": 26, "energy_change_ev": -3.611, "largest_force_left_ev_per_angstrom": 0.032}, "structure_from_the_learned_potential": {"cubic_cell_side_angstrom": 14.037, "positions_angstrom": {"As": [[4.969, 13.91, 6.735], [7.186, 1.328, 12.343], [4.188, 12.074, 9.554], [13.974, 11.705, 0.714], [13.155, 2.633, 10.003], [3.137, 1.331, 7.576], [4.033, 13.053, 4.598], [1.155, 7.398, 4.007], [5.66, 9.41, 8.462], [4.835, 5.842, 6.658], [6.599, 12.265, 10.373], [12.832, 7.947, 3.182], [2.501, 5.065, 7.179], [3.701, 6.429, 0.694], [1.418, 6.664, 10.945], [3.053, 10.702, 11.349], [1.073, 14.034, 7.053], [0.154, 0.437, 10.249]], "Ga": [[11.236, 2.931, 6.64], [2.775, 9.74, 1.806], [11.29, 9.618, 13.057], [10.396, 6.799, 5.396], [12.289, 12.993, 10.899], [3.155, 11.027, 5.7], [10.719, 2.114, 10.345], [8.94, 6.067, 2.572], [8.345, 4.527, 13.195], [11.802, 5.575, 11.666]], "Te": [[5.952, 3.648, 12.528], [1.3, 10.113, 3.98], [13.417, 0.225, 0.567], [4.998, 9.195, 5.926], [0.304, 4.215, 1.385], [9.438, 12.615, 5.202], [7.651, 13.917, 3.287], [2.921, 4.835, 9.77], [0.743, 4.008, 4.208], [10.385, 0.213, 12.106], [9.781, 8.321, 9.26], [11.55, 5.548, 3.308], [1.588, 13.998, 4.449], [1.556, 7.901, 0.413], [13.217, 6.348, 9.599], [10.616, 10.817, 1.279], [11.891, 13.581, 4.47], [6.559, 11.217, 2.805], [8.307, 6.921, 0.205], [2.75, 3.973, 0.102], [5.438, 13.683, 13.419], [10.194, 5.215, 7.39], [12.435, 9.618, 9.021], [13.017, 3.462, 12.613], [4.847, 6.978, 12.379], [1.613, 11.521, 7.789], [9.154, 9.794, 11.554], [7.073, 7.225, 8.88], [5.349, 1.06, 1.711], [3.323, 2.964, 4.164], [9.524, 2.809, 0.727], [4.662, 5.409, 4.048], [11.192, 2.197, 4.118], [6.75, 0.808, 9.786], [11.395, 12.142, 8.567], [1.06, 7.228, 6.655], [6.458, 1.854, 5.73], [13.46, 10.918, 12.179], [11.943, 7.177, 13.698], [2.36, 8.787, 9.638], [1.292, 0.72, 12.619], [2.58, 11.996, 0.574], [9.888, 1.174, 8.028], [5.906, 3.674, 7.772], [8.007, 10.89, 0.408], [11.934, 8.884, 5.467], [13.798, 2.963, 7.212], [7.454, 11.305, 8.077], [5.09, 8.706, 2.448], [3.554, 0.598, 10.119], [9.504, 4.52, 10.79], [7.904, 3.661, 2.784], [8.116, 7.611, 4.469], [5.25, 9.731, 12.448]]}}, "structure_relaxed_by_dft": {"cubic_cell_side_angstrom": 14.037, "positions_angstrom": {"As": [[4.591, 13.834, 6.644], [7.22, 1.385, 12.18], [4.386, 11.477, 9.414], [0.126, 11.385, 0.457], [12.958, 2.344, 9.997], [2.811, 1.198, 7.642], [3.531, 13.224, 4.501], [1.639, 6.909, 3.987], [5.628, 9.681, 8.135], [4.878, 5.863, 6.944], [6.557, 12.136, 10.463], [13.532, 8.155, 3.392], [2.638, 4.884, 7.13], [3.738, 6.375, 0.697], [1.259, 6.61, 10.757], [3.055, 10.333, 11.207], [0.799, 13.792, 7.286], [0.219, 0.273, 10.492]], "Ga": [[11.171, 3.132, 6.575], [2.694, 9.758, 1.619], [11.227, 9.652, 13.327], [10.61, 6.989, 5.223], [12.198, 12.862, 10.873], [2.887, 11.013, 5.428], [10.474, 1.946, 10.151], [9.07, 5.988, 2.565], [8.517, 4.24, 13.081], [11.807, 5.605, 11.19]], "Te": [[6.005, 3.671, 12.499], [1.023, 10.449, 3.568], [13.311, 13.851, 0.736], [5.025, 9.432, 5.169], [0.393, 3.919, 1.246], [9.244, 12.816, 5.261], [7.103, 0.233, 3.232], [2.756, 4.67, 9.742], [1.016, 4.294, 3.955], [10.411, 0.259, 12.11], [9.194, 8.46, 10.51], [11.607, 5.607, 3.174], [1.141, 0.252, 4.705], [1.513, 7.713, 0.413], [13.126, 6.657, 9.22], [11.336, 10.29, 1.844], [11.733, 13.606, 4.397], [7.493, 11.343, 3.361], [8.751, 6.754, 13.994], [2.927, 3.87, 0.181], [5.827, 13.557, 13.443], [9.936, 5.375, 7.098], [11.353, 9.455, 8.946], [13.573, 3.879, 12.018], [4.985, 6.854, 12.418], [1.467, 11.262, 7.618], [8.849, 10.453, 12.648], [6.881, 7.606, 9.267], [4.989, 0.978, 1.555], [3.766, 3.112, 4.335], [9.403, 2.517, 0.739], [5.181, 5.482, 4.36], [11.469, 2.342, 4.051], [6.186, 0.677, 9.77], [11.165, 12.178, 8.562], [1.306, 7.114, 6.58], [6.156, 1.881, 5.87], [13.316, 10.661, 11.992], [11.502, 6.972, 13.52], [2.83, 8.346, 9.526], [1.023, 0.769, 12.915], [2.656, 11.933, 0.216], [9.668, 1.322, 7.782], [6.009, 3.737, 7.991], [9.314, 12.055, 1.227], [12.344, 8.908, 5.6], [13.648, 3.088, 7.627], [7.606, 11.384, 8.185], [5.151, 9.218, 2.286], [3.351, 0.56, 10.188], [9.516, 4.411, 10.635], [7.737, 3.724, 2.634], [8.302, 7.898, 4.144], [5.174, 9.569, 12.695]]}}, "run_times": ["a learned potential's quench at 0.5 K/ps in LAMMPS, 4 melts to a run, 4 runs (400 atoms): 4,059 to 4,099 s each on 4 vCPUs (Intel Xeon).", "a learned potential's quench of 6 small cells in LAMMPS (82 atoms): 199 s on 4 vCPUs (AMD EPYC).", "r²SCAN-D3 relaxation, 6 runs (77 to 82 atoms): 182 to 665 s each on 16 vCPUs (AMD EPYC, Intel Xeon).", "r²SCAN-D3 single point, 6 runs (77 to 82 atoms): 10 to 62 s each on 16 vCPUs (AMD EPYC, Intel Xeon).", "HSE06 single point, 6 runs (77 to 82 atoms): 24 to 109 s each on 16 vCPUs (AMD EPYC, Intel Xeon)."]}